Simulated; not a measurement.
{"series": "Adsorption of AlMe2Cl on H-ended (100) faces", "what_changes": "the semiconductor", "about": "These values are gathered from the members' own records, and the series may have further members that aren't given here. A pair of members is compared in the methods that have both. The methods disagree on it if two put it in opposite orders, each by more than any stated margin, and it's otherwise too close to tell if one is within that margin. Signs are counted likewise. A percentage is null where the mean size is within the margin. Agreement between methods doesn't show that they're right.", "quantities": [{"quantity": "adsorption energy, in eV", "methods_and_checks": ["Plane-wave PAW DFT, with one adsorbate in a periodic slab's cell. A learned potential proposed the poses, r²SCAN+rVV10 relaxed the best, and the other functionals took its lowest structure, which they relaxed again on metals and left as it was elsewhere, so another form may be lower in them. Each value is for the lowest structure found in which the adsorbate stays whole, counted from the clean slab and the free adsorbate, and is negative for binding. A member that reacted in every start, or in effect in its lowest structure, is missing. Reactions weren't searched for and no barrier was calculated, so a member with no remark on a lower product may be only metastable too. Members can also differ in their cell, as each one's coverage shows, and unlike surfaces in their slab's thickness and in how fully they're ended."], "members": [{"member": "diamond(100)-(2×1), with one H on each dimer atom", "note": "1.0 per nm²; no bond to the surface; counted from the monomer, though its vapour can be largely dimers; its class is unchecked against measurements", "r²SCAN+rVV10": -0.46, "rev-vdW-DF2": -0.4, "RPBE-D3": -0.43, "HSE06-D3": -0.51, "ωB97M-V": -0.54}, {"member": "Si(100)-(2×1), with one H on each dimer atom", "note": "0.8 per nm²; Al partly bonded to the surface's H at 1.91 Å; counted from the monomer, though its vapour can be largely dimers; its class is unchecked against measurements", "r²SCAN+rVV10": -0.59, "rev-vdW-DF2": -0.55, "RPBE-D3": -0.5, "HSE06-D3": -0.74, "ωB97M-V": -0.66}, {"member": "Si₀.₅Ge₀.₅(100)-(2×1), with one H on each dimer atom", "note": "0.8 per nm²; Al partly bonded to the surface's H at 1.90 Å; counted from the monomer, though its vapour can be largely dimers; its class is unchecked against measurements", "r²SCAN+rVV10": -0.65, "rev-vdW-DF2": -0.6, "RPBE-D3": -0.57, "HSE06-D3": -0.79, "ωB97M-V": -0.7}, {"member": "Ge(100)-(2×1), with one H on each dimer atom", "note": "0.8 per nm²; Al partly bonded to the surface's H at 1.90 Å; counted from the monomer, though its vapour can be largely dimers; its class is unchecked against measurements", "r²SCAN+rVV10": -0.68, "rev-vdW-DF2": -0.6, "RPBE-D3": -0.6, "HSE06-D3": -0.82, "ωB97M-V": -0.72}, {"member": "GaAs(100)-(2×2), ending in As dimers with one H each", "note": "0.8 per nm²; Al bonded to the surface's As at 2.59 Å; counted from the monomer, though its vapour can be largely dimers; its class is unchecked against measurements", "r²SCAN+rVV10": -1.13, "rev-vdW-DF2": -0.97, "RPBE-D3": -1.03, "HSE06-D3": -1.36, "ωB97M-V": -1.2}, {"member": "InP(100)-(2×2), ending in P dimers with one H each", "note": "0.7 per nm²; Al bonded to the surface's P at 2.47 Å; counted from the monomer, though its vapour can be largely dimers; the search also met a lower product of a reaction, at -2.14 eV in r²SCAN+rVV10; its class is unchecked against measurements", "r²SCAN+rVV10": -1.41, "rev-vdW-DF2": -1.25, "RPBE-D3": -1.27, "HSE06-D3": -1.61, "ωB97M-V": -1.44}], "agreement": {"margin": 0.05, "all methods": {"on_each_member's_sign": {"agree": 6, "disagree": 0}, "on_each_pair's_order": {"agree": 12, "disagree": 0, "too_close_to_tell": 3}}, "rev-vdW-DF2 against r²SCAN+rVV10": {"on_each_member's_sign": {"agree": 6, "disagree": 0}, "on_each_pair's_order": {"agree": 12, "disagree": 0, "too_close_to_tell": 3}, "mean_difference": 0.0917, "mean_absolute_difference_as_percent_of_the_mean_size": 11.2, "mean_absolute_difference_in_changes_between_members_as_percent_of_their_mean_size": 14.8}, "RPBE-D3 against r²SCAN+rVV10": {"on_each_member's_sign": {"agree": 6, "disagree": 0}, "on_each_pair's_order": {"agree": 14, "disagree": 0, "too_close_to_tell": 1}, "mean_difference": 0.0867, "mean_absolute_difference_as_percent_of_the_mean_size": 10.6, "mean_absolute_difference_in_changes_between_members_as_percent_of_their_mean_size": 9.7}, "HSE06-D3 against r²SCAN+rVV10": {"on_each_member's_sign": {"agree": 6, "disagree": 0}, "on_each_pair's_order": {"agree": 13, "disagree": 0, "too_close_to_tell": 2}, "mean_difference": -0.152, "mean_absolute_difference_as_percent_of_the_mean_size": 18.5, "mean_absolute_difference_in_changes_between_members_as_percent_of_their_mean_size": 17.0}, "ωB97M-V against r²SCAN+rVV10": {"on_each_member's_sign": {"agree": 6, "disagree": 0}, "on_each_pair's_order": {"agree": 13, "disagree": 0, "too_close_to_tell": 2}, "mean_difference": -0.0567, "mean_absolute_difference_as_percent_of_the_mean_size": 6.9, "mean_absolute_difference_in_changes_between_members_as_percent_of_their_mean_size": 5.6}}}]}